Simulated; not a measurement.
{"formula": "Gd2GeAt2", "space_group": "P-3m1", "property": "a calculation that gave no result", "of": {"calculation": "magnetocrystalline anisotropy", "settings": {"functional": "r2SCAN", "self-consistent": true}}, "method": {"name": "magnetocrystalline anisotropy, for the crystal as relaxed in r²SCAN+rVV10", "program": "dft"}, "notes": ["The remaining notes are on the crystal's structure and ground state.", "Nearly all the compounds of At from which the hull is built are copies of like elements' compounds, so a missing competing phase is likelier than usual.", "Spin–orbit coupling, left out unless a result names it, is strong in At. In our r²SCAN tests it raised four astatides' formation energies by 0.2 eV per At atom, lowered KAtF₄'s by as much, and narrowed the astatides' gaps by up to 0.9 eV.", "With spin–orbit coupling a gap in r²SCAN+rVV10 is usually too narrow, so it needn't be nearer the real one than the gap without.", "r²SCAN+rVV10 can choose the wrong magnetic order, or give one to a crystal that really has none."], "caution": "The crystal's structure or ground state is in some doubt; see the notes after the results.", "structure": {"cell": {"a": 4.287, "c": 10.907}, "sites": [["Gd", "2d", "1/3", "2/3", 0.1436], ["Ge", "1a", 0, 0, 0], ["At", "2d", "1/3", "2/3", 0.6614]], "relaxed_in": "r²SCAN+rVV10", "starting_structure": "a guess, made by putting other elements into another crystal's structure, with its cell estimated from like compounds, by learned potentials and a fit to DFT's volumes"}, "ground_state": {"method": "r²SCAN+rVV10", "program": "dft", "energy_above_hull_meV_per_atom": 0, "magnetic_order": "antiferromagnetic"}, "notes_on_the_results": {"notes": ["The anisotropy is not settled, since in the self-consistent runs with spin–orbit coupling it has next to no gap. Second variation gives K = −0.75 MJ/m³, which isn't given as a value. Spin–orbit coupling is added to the collinear state by second variation. In r²SCAN the spin moments within atomic spheres are Gd ±7.06 μB. Without spin–orbit coupling, and on a rough k-mesh, the gap is about 0.4 eV. The finest k-mesh has 3,888 points, with 103 empty bands and a smearing of 0.05 eV.", "The remaining notes are on the crystal's structure and ground state.", "In r²SCAN+rVV10, a gap as narrow as this crystal's is often half the real one, or less."]}, "run_times": {"this_calculation": ["r²SCAN single point with force-theorem magnetic anisotropy (5 atoms, 144 k-points, spin-polarised): 2.8 min on 4 vCPUs (Intel Xeon).", "r²SCAN single point with force-theorem magnetic anisotropy, 2 runs (5 atoms, 144 k-points, spin-polarised): 2.2 min (1,152-point k-mesh for the non-self-consistent bands) and 5.0 min (3,888-point k-mesh for the non-self-consistent bands) on 16 vCPUs (Intel Xeon).", "pymatgen, Ewald sums of magnetic dipoles: 1 s on 4 vCPUs (AMD EPYC).", "r²SCAN+SOC single point (5 atoms, 1,152 k-points): 13 min on 16 vCPUs (Intel Xeon).", "Together these used 5.6 vCPU-hours."]}}